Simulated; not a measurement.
{"property": "cleavage", "host": "Si3N4", "host_structure": "β-Si3N4-type", "plane": "(1 0 -1 1)", "series": ["The cleavage of β-Si3N4-type Si3N4", "The cleavage of β-Si3N4-type crystals on (1 0 -1 1)"], "definition": "The work of separation is the energy to part the crystal at a cut, per unit area, and so is the sum of the two new faces' energies. The rigid one moves the two sides apart with no atom relaxed, and the traction is its slope with the opening. The cut is the one with the lowest relaxed work that was found in the plane's own cell, and the lowest work also counts any wider cell that was searched. Griffith's toughness is the stress intensity at which a sharp mode-I crack on this plane releases the lowest work, by anisotropic elasticity in plane strain. It is given as a range over the directions of the crack's front. It leaves out lattice trapping and plastic flow, so a ductile metal's real toughness is far higher. The z axis is the plane's normal, so a slab's upper face is (1 0 -1 1).", "method": "r²SCAN in VASP 6.6.1 (a patched build), on 84 atoms that are 15.9 Å thick, in a cell of 7.60 × 8.14 Å at 62°, with about 12.5 Å of vacuum once they're apart. The learned potential PET-MAD ranked 21 cuts of the plane's own cell, and searched the lowest for other forms, in 160 relaxations from shakes and bursts of heat. No wider cell was searched. r²SCAN then relaxed the starts that are listed, and every value and structure here is DFT's. No atom was added or removed, and a reconstruction of a longer period would be missed. Forms in which N or O pairs as in a molecule were left out, where there was any other. Proposed forms in which a layer peels off were left out, since in a metastable crystal they begin another phase. So were clean faces on which the search's heat or hard shakes had put an atom on another element's site, or sunk one metal below another, which takes diffusion. The slab's middle, with 22 of its atoms, was held as in the crystal. The rest was relaxed on 4 k-points, and the energy is on 9 k-points, with Gaussian smearing of 0.07 eV and, where its faces differ, a dipole correction. A relaxation had that only if the slab has a gap and its two vacuum levels differ by over 1 eV. The closed cell has the same points in the plane, and its cut was opened by lengthening its third vector. All values are from plane waves to 600 eV and the PAW datasets Si and N_GW_new. Stresses were corrected for the basis's Pulay stress. Moments, parallel on each face, were tried on the atoms that lose bonds, in the rigid cut and in any low slab with a gap under 0.6 eV. A magnetic state is given if it's over 4 meV lower, so where moments are just setting in, a traction can be too high by a few per cent of the peak. PBEsol and r²SCAN+rVV10 repeated the key energies, and the traction at r²SCAN's peak, as single points on its structures, strained to their own lattices, but for r²SCAN+rVV10, which is on r²SCAN's. HSE06 repeated the relaxed work on the unstrained structures and 4 k-points, with r²SCAN's change to the finer mesh added. The other functionals had the starting moments of r²SCAN's magnetic states, and tried no others. Bader's charges are from critic2. Neighbours are listed out to 2.11 Å, or to 1.22 times the nearest one's distance if that is more, and gaps are those on the k-mesh. There is no spin–orbit coupling, zero-point motion or temperature.", "known_errors": "On the cases calculated so far, the main method missed its check against published measurements, most of them taken from abstracts or at second hand: Griffith's toughness was off by 31% (0.18 MPa√m) at the median of 37 measured planes of brittle crystals, and too low in 25, and the order was right in 92% of the pairs whose measurements differ by over 30%. The plane of lowest toughness was one that is seen to cleave most readily in 36 of 47 crystals. In a sample of planes, a finer k-mesh or a thicker slab moved the work by under 1%, but by 3% where a face reconstructs deeply. Single points in a second code, our DFT code, on the same structures gave most works within 2%, and all within about 4%. With dispersion a slab still attracts its images: twice the vacuum raised such functionals' works by up to 0.013 J/m², which is 3% of a layered crystal's. A harder search of the wider cells was then added wherever a wider form competes, except in metallic elements, but such a plane may have a still lower one. The traction is that of the cut of the lowest rigid work, and on the learned potential another cut's peak is over 10% lower in 4% of planes.", "doubts": ["Some of these results are doubtful; see the notes after them."], "rigid_work_of_separation_J_per_m2": {"r2SCAN": 7.86, "PBEsol": 7.56, "r2SCAN+rVV10": 8.25}, "relaxed_work_of_separation_J_per_m2": {"r2SCAN": 6.2, "PBEsol": 5.79, "r2SCAN+rVV10": 6.6, "HSE06": 6.1}, "agreement_on_the_lowest_work": "The methods span 0.81 J/m², or 13% of their mean size.", "peak_traction_GPa": {"r2SCAN": 62.7, "PBEsol": 59.2, "r2SCAN+rVV10": 63.5}, "agreement_on_the_traction": "The methods span 4.3 GPa, or 7% of their mean size.", "opening_at_the_peak_r2SCAN_ang": 0.45, "Griffith_toughness_r2SCAN_MPa_sqrt_m": [1.54, 1.6], "stiffness_along_the_normal_r2SCAN_GPa": 504, "cut": {"bonds_broken_in_the_cell": "6 Si–N of 1.74 Å", "outermost_atoms": "1 N on both faces", "gap_between_its_atomic_planes_ang": 0.26, "bonds_broken_per_nm2": 11.0, "rigid_work_per_broken_bond_r2SCAN_eV": 4.48}, "perfect_crystal_r2SCAN": {"space_group": "P6_3/m (176)", "conventional_cell_to_which_the_indices_refer": {"a_ang": 7.603, "c_ang": 2.904, "gamma": 120.0}, "gap_eV": 4.99, "atoms": [{"element": "N", "neighbours_ang": "3 Si at 1.735", "bader_charge_e": -2.33}, {"element": "Si", "neighbours_ang": "4 N at 1.733", "bader_charge_e": 3.11}, {"element": "N", "neighbours_ang": "3 Si at 1.729", "bader_charge_e": -2.33}]}, "rigid_opening_r2SCAN": {"columns": ["opening_ang", "energy_J_per_m2", "traction_GPa", "gap_eV", "largest_moment_muB"], "rows": ["0 | 0.0 | 0.01 | 5.06 | –", "0.15 | 0.334 | 39.8 | 4.82 | –", "0.3 | 1.084 | 57.4 | 4.39 | –", "0.45 | 1.995 | 62.7 | 3.82 | –", "0.6 | 2.929 | 61.2 | 3.18 | –", "0.8 | 4.088 | 54.2 | 2.38 | –", "1.05 | 5.304 | 42.9 | 1.53 | –", "1.4 | 6.526 | 27.5 | 0.72 | –", "1.9 | 7.431 | 7.0 | 0.2 | 0.52", "2.6 | 7.711 | 2.15 | 0.24 | 0.54", "3.6 | 7.823 | 0.53 | 0.27 | 0.55", "apart | 7.864 | – | 0.28 | 0.55"]}, "starts_on_the_coarser_mesh_r2SCAN": [{"start": "the rigid cut", "work_J_per_m2": 6.2, "ended": "as the one given"}, {"start": "the rigid cut", "cut": {"bonds_broken_in_the_cell": "2 Si–N of 1.73 Å, 6 Si–N of 1.74 Å", "outermost_atoms": "1 Si on both faces", "shape": "the sides interlock by 0.83 Å"}, "work_J_per_m2": 6.43}, {"start": "the rigid cut", "cut": {"bonds_broken_in_the_cell": "1 Si–N of 1.73 Å, 6 Si–N of 1.74 Å", "outermost_atoms": "1 Si on the upper face and 1 N on the lower", "gap_between_its_atomic_planes_ang": 0.17}, "work_J_per_m2": 6.55}, {"start": "the potential's lowest", "cut": {"bonds_broken_in_the_cell": "2 Si–N of 1.73 Å, 6 Si–N of 1.74 Å", "outermost_atoms": "1 Si on both faces", "shape": "the sides interlock by 0.83 Å"}, "work_J_per_m2": 6.35}, {"start": "a trial of moments", "cut": {"bonds_broken_in_the_cell": "1 Si–N of 1.73 Å, 6 Si–N of 1.74 Å", "outermost_atoms": "1 Si on the upper face and 1 N on the lower", "gap_between_its_atomic_planes_ang": 0.17}, "work_J_per_m2": 6.38}, {"start": "a shake of the best", "work_J_per_m2": 6.2}], "relaxed_slab_r2SCAN": {"slab_gap_eV": 2.34, "ionisation_energy_of_the_highest_filled_level_which_may_be_a_surface_state_eV": 6.17, "outermost_atoms_of_either_face": [{"element": "N", "depth_ang": 0.0, "moved_outwards_ang": 0.0, "moved_sideways_ang": 0.27, "neighbours_ang": "1 Si at 1.605, 1 Si at 1.657", "bader_charge_e": -2.17}, {"element": "Si", "depth_ang": 0.59, "moved_outwards_ang": -0.3, "moved_sideways_ang": 0.09, "neighbours_ang": "1 N at 1.605, 1 N at 1.716, 1 N at 1.732", "bader_charge_e": 2.92}, {"element": "N", "depth_ang": 0.75, "moved_outwards_ang": -0.29, "moved_sideways_ang": 0.68, "neighbours_ang": "1 Si at 1.734, 1 Si at 1.756, 1 Si at 1.867", "bader_charge_e": -2.26}, {"element": "N", "depth_ang": 0.8, "moved_outwards_ang": 0.18, "moved_sideways_ang": 0.13, "neighbours_ang": "1 Si at 1.679, 1 Si at 1.732, 1 Si at 1.808", "bader_charge_e": -2.28}, {"element": "N", "depth_ang": 1.05, "moved_outwards_ang": -0.06, "moved_sideways_ang": 0.4, "neighbours_ang": "2 Si at 1.651", "bader_charge_e": -2.21}], "structure": {"cell_ang": [[7.603, 0.0, 0.0], [3.802, 7.197, 0.0], [0.0, 0.0, 28.2]], "atoms_ang": ["N -1.109 0.869 6.246", "Si 0.248 1.490 6.836", "N 0.792 5.828 6.993", "N 0.106 3.204 7.045", "N -4.734 3.549 7.294", "Si -4.570 -0.485 7.512", "Si -2.115 0.084 7.303", "Si -1.323 3.711 7.764", "Si 1.434 4.305 7.588", "N 1.323 0.476 7.709", "N -3.653 0.910 7.533", "N -5.264 -1.901 8.257", "Si -4.018 2.424 8.269", "N -2.327 2.775 8.688", "N -1.309 -0.265 8.876", "Si 0.296 0.325 9.174", "N 1.279 4.405 9.375", "N 0.062 1.942 9.821", "N -4.742 2.105 9.878", "Si -5.194 -1.607 9.979", "Si -2.209 -1.228 10.011", "Si -1.530 2.530 10.194", "Si 1.418 2.954 10.278", "N 1.033 -0.671 10.369", "N -3.825 -0.571 10.228", "N -5.192 -3.071 10.882", "Si -4.020 0.996 10.986", "N -2.404 1.554 11.303", "N -1.396 -1.413 11.555", "Si 0.187 -0.781 11.865", "N 1.400 3.197 12.012", "N 0.000 0.793 12.542", "N -4.820 0.811 12.550", "Si -5.183 -2.753 12.565", "Si -2.211 -2.420 12.712", "Si -1.591 1.412 12.815", "Si 1.381 1.744 12.961", "N 1.018 -1.820 12.977", "N -3.802 -1.801 12.985", "N -5.211 -4.207 13.511", "Si -4.012 -0.231 13.677", "N -2.427 0.414 13.962", "N -1.375 -2.594 14.222", "Si 0.210 -1.949 14.507", "N 1.409 2.027 14.673", "N 0.000 -0.379 15.199", "N -4.820 -0.361 15.207", "Si -5.183 -3.925 15.222", "Si -2.211 -3.592 15.369", "Si -1.591 0.240 15.472", "Si 1.381 0.572 15.619", "N 1.018 -2.992 15.634", "N -3.802 -2.973 15.642", "N -5.201 -5.377 16.172", "Si -3.988 -1.399 16.319", "N -2.406 -0.767 16.629", "N -1.397 -3.735 16.880", "Si 0.218 -3.176 17.197", "N 1.390 0.891 17.302", "N 0.023 -1.610 17.956", "N -4.834 -1.509 17.815", "Si -5.219 -5.135 17.906", "Si -2.272 -4.711 17.990", "Si -1.593 -0.952 18.172", "Si 1.392 -0.573 18.205", "N 0.940 -4.285 18.306", "N -3.863 -4.122 18.363", "N -5.080 -6.586 18.809", "Si -4.097 -2.505 19.010", "N -2.493 -1.915 19.308", "N -1.475 -4.955 19.496", "Si 0.217 -4.604 19.914", "N 1.463 -0.279 19.927", "N -0.149 -3.090 20.651", "N -5.125 -2.656 20.475", "Si -5.235 -6.486 20.596", "Si -2.478 -5.891 20.419", "Si -1.687 -2.264 20.880", "Si 0.768 -1.695 20.672", "N 0.932 -5.729 20.890", "N -3.908 -5.385 21.139", "N -4.594 -8.009 21.190", "Si -4.049 -3.670 21.348", "N -2.692 -3.049 21.938"]}}, "notes_on_the_results": {"doubts": ["The clean slab's relaxation reaches its held middle, whose bonds changed by up to 1.8% and whose forces reach 0.7 eV/Å. So a thicker slab may give a lower work."]}, "run_times": ["r²SCAN relaxation of the crystal, in VASP (14 atoms): 213 s on 32 vCPUs (AMD EPYC).", "a search of cuts and their faces on the learned potential PET-MAD (84 atoms): 1,130 s on 16 vCPUs (Intel Xeon).", "r²SCAN relaxation of a slab, in VASP, 5 runs (84 atoms): 3,394 to 17,661 s each on 32 vCPUs (AMD EPYC).", "r²SCAN relaxation of a slab, from a shake, in VASP (84 atoms): 4,172 s on 32 vCPUs (AMD EPYC).", "r²SCAN single point of a slab, in VASP, 6 runs (84 atoms): 1,015 to 4,226 s each on 32 vCPUs (AMD EPYC).", "r²SCAN single point of the closed cell, in VASP, 2 runs (84 atoms): 177 to 337 s each on 32 vCPUs (AMD EPYC).", "r²SCAN single point of a partly opened cut, in VASP, 10 runs (84 atoms): 328 to 2,972 s each on 32 vCPUs (AMD EPYC, Intel Xeon).", "PBEsol relaxation of the crystal, in VASP (14 atoms): 52 s on 32 vCPUs (AMD EPYC).", "PBEsol single point of the closed cell, in VASP (84 atoms): 361 s on 32 vCPUs (AMD EPYC).", "PBEsol single point of a slab, in VASP, 3 runs (84 atoms): 552 to 3,649 s each on 32 vCPUs (AMD EPYC, Intel Xeon).", "PBEsol single point of a partly opened cut, in VASP (84 atoms): 215 s on 32 vCPUs (AMD EPYC).", "r²SCAN+rVV10 single point of the closed cell, in VASP (84 atoms): 403 s on 32 vCPUs (AMD EPYC).", "r²SCAN+rVV10 single point of a slab, in VASP, 3 runs (84 atoms): 1,040 to 3,774 s each on 32 vCPUs (AMD EPYC).", "r²SCAN+rVV10 single point of a partly opened cut, in VASP (84 atoms): 370 s on 32 vCPUs (AMD EPYC).", "HSE06 single point of the closed cell, in VASP (84 atoms): 2,298 s on 32 vCPUs (Intel Xeon).", "HSE06 single point of a slab, in VASP (84 atoms): 4,385 s on 32 vCPUs (AMD EPYC).", "r²SCAN phonons and stiffness of the unstrained crystal, in VASP (28 atoms): 1,110 s on 32 vCPUs (AMD EPYC)."]}